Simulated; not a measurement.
{"title": "Br dissolved in NbAl₃, between its sites and at its vacancies", "series": ["Br in intermetallic compounds, at vacancies", "Br in intermetallic compounds, between the sites", "Light impurities in NbAl₃, at Al vacancies", "Light impurities in NbAl₃, at Nb vacancies", "Light impurities in NbAl₃, between the sites"], "method": "Plane-wave PAW DFT in VASP 6.6.1, in a neutral periodic cell of the ideal crystal, of fixed size, with no spin–orbit coupling. The supercells have no spin, though PBEsol tested the guest's main structures for a moment. The learned potentials PET-OMat-S 1.0 and PET-MAD-S 1.6 proposed structures and shaped the optimiser's steps, and give none of the values. r²SCAN relaxed them with quicker settings: a coarse 2×2×2 k-mesh, a smearing of 0.2 eV, a cutoff of 400 eV, and softer PAW datasets, some with fewer semicore shells. Those also gave the guest's force constants, by central differences with the host held still. Its final energies are single points at 500 eV, with the recommended or harder datasets, on a 5×5×4 mesh in the coarse mesh's density (Harris's energy), extrapolated from a smearing of 0.1 eV to none. For those each structure was given any symmetry that it had within 0.1 Å, and stretched to those datasets' lattice, which was relaxed at 800 eV. r²SCAN+rVV10, PBEsol and RPBE gave single points at those structures on the coarse mesh, stretched to each one's own lattice (for r²SCAN+rVV10 only to first order, by the pressure), and take r²SCAN's correction for the mesh and its force constants. Each relaxed its own gases and elements.", "search": "Each potential relaxed the guest from starts all over the crystal and within 2.8 Å of each vacancy, and shook the lowest forms. Forms with a neighbour of another element in the vacancy, and the guest at that neighbour's site, were also sought. r²SCAN screened the unlike low ones by single points, and relaxed the likeliest. A lower form can be missed, and the guest meets no other defect or guest. Twenty random cases were searched again, harder and from another seed but with the same potentials. They gave no lower interstitial, and one trap that was 0.04 eV lower. ", "definitions": "A solution energy is that of putting one guest atom in the crystal, in the lowest form found, and is positive where that costs energy. It's static unless it has the zero-point energies, of the guest and the gas alone. At a vacancy the guest may take the empty site or lie beside it, and the removed atom joins its own pure element (face-centred cubic Al; body-centred cubic Nb), so those energies are lower in a crystal that is poor in that element, and the sites are not for one equilibrium. A binding energy is that gained when an interstitial guest meets a vacancy that is already there. A solubility is the guests per host atom in equilibrium with 1 bar of each named gas, for an ideal gas and guests that don't meet. Above about −2 it only says how far the guest's activity must fall for the solution to be dilute, and any compound that the guest forms with the host would cap it. Values at a temperature count the guest's own harmonic vibrations and its equivalent places, but not the host's vibrations, expansion, melting or changes of phase, which can be worth a decade or two. A relaxation volume is the defect's swelling of the crystal at a fixed shape: the rise in the cell's pressure times its volume, over the bulk modulus for an even scaling of the perfect crystal. A free crystal's can differ much where the crystal is anisotropic or its atoms shift under pressure, and a small one even in sign. The strain energy is roughly what the even swelling would release, and hasn't been taken off.", "known_errors": "We found no sound measurement for this sort of guest and host, so these values are unchecked. In tests, a still finer mesh moved solution and binding energies by up to 0.07 eV (6%) in eight cases, harder datasets at 600 eV by up to 0.04 eV (1%) in six, and a self-consistent density moved five solution energies by up to 0.03 eV (1%). Seventeen metals' vacancies were within 3% of a second program's. The fine mesh's own correction can be 0.6 eV (20 to 60%), so the other methods, which borrow it, aren't wholly independent. The cell's size wasn't tested. Relaxation volumes come from the coarse mesh, and were up to 12% off for five interstitials, and probably about 20% for copper's vacancy, though one doubtful test gave 50%.", "host": {"name": "NbAl₃", "structure": "TiAl₃ type", "space_group": "I4/mmm (139)", "r²SCAN lattice constants, Å": [3.831, 3.831, 8.57], "r²SCAN bulk modulus, under a uniform stretch with no relaxation, GPa": 137, "supercell": "108 sites, about 12 Å or more from their images", "formation energy, eV per atom": {"r²SCAN": -0.48, "r²SCAN+rVV10": -0.48, "PBEsol": -0.42, "RPBE": -0.42}, "r²SCAN mean Bader charges, e": {"Nb": -0.7, "Al": 0.23}}, "forms": {"as an interstitial": {"solution energy, eV": {"from Br₂ gas": {"static": {"r²SCAN": 7.32, "r²SCAN+rVV10": 7.16, "PBEsol": 6.68, "RPBE": 7.14}, "with zero-point energies": {"r²SCAN": 7.35, "r²SCAN+rVV10": 7.18, "PBEsol": 6.71, "RPBE": 7.17}}, "from HBr, leaving H₂": {"static": {"r²SCAN": 7.86, "r²SCAN+rVV10": 7.69, "PBEsol": 7.21, "RPBE": 7.62}, "with zero-point energies": {"r²SCAN": 7.87, "r²SCAN+rVV10": 7.7, "PBEsol": 7.22, "RPBE": 7.63}}}, "agreement": "r²SCAN, r²SCAN+rVV10, PBEsol and RPBE put the static solution energy from Br₂ gas from 6.68 to 7.32 eV, a spread of 9% of r²SCAN's value.", "log₁₀ of the solubility in this form": {"under Br₂": {"100 °C": {"r²SCAN": -103.5, "r²SCAN+rVV10": -101.3, "PBEsol": -95.1, "RPBE": -101.2}, "400 °C": {"r²SCAN": -59.2, "r²SCAN+rVV10": -58.0, "PBEsol": -54.6, "RPBE": -58.0}, "800 °C": {"r²SCAN": -38.7, "r²SCAN+rVV10": -37.9, "PBEsol": -35.7, "RPBE": -37.9}}, "under HBr and H₂": {"100 °C": {"r²SCAN": -111.2, "r²SCAN+rVV10": -108.9, "PBEsol": -102.6, "RPBE": -108.1}, "400 °C": {"r²SCAN": -63.7, "r²SCAN+rVV10": -62.4, "PBEsol": -59.0, "RPBE": -62.0}, "800 °C": {"r²SCAN": -41.6, "r²SCAN+rVV10": -40.8, "PBEsol": -38.6, "RPBE": -40.5}}}, "r²SCAN's lowest form": {"form": "The guest lies 1.16 Å from the nearest site, which is one of Al. Site with no atom of its own within 0.7 Å: Al (1.2 Å from the guest). An atom of Al (2.3 Å from the guest) lies off the sites, or shares one.", "guest's nearest atoms' distances, Å": {"Al": [2.26, 2.41, 2.41, 2.58, 2.81], "Nb": [2.48]}, "guest's Bader charge, e": -1.43, "guest's Bader volume, Å³": 21.0, "quanta of the guest's vibrations, meV": [19, 26, 31], "relaxation volume, Å³": 31.0, "strain energy of the fixed cell, eV": 0.24, "atoms around the guest (x y z from it, Å)": "Al 0.00 -2.24 0.31; Al 2.22 0.92 0.02; Al -2.22 0.92 0.02; Nb 0.00 0.81 -2.34; Al 0.00 0.81 2.45; Al 0.00 2.81 -0.01; Al 1.93 -1.18 -2.22; Al -1.93 -1.18 -2.22; Nb 1.95 -1.23 2.19; Nb -1.95 -1.23 2.19"}, "other low forms": [{"static energy over that form, eV": {"r²SCAN": 0.0, "r²SCAN+rVV10": 0.01, "PBEsol": 0.04, "RPBE": 0.03}, "in r²SCAN": {"form": "The guest lies 0.85 Å from the nearest site, which is one of Al. Sites with no atom of their own within 0.7 Å: Al (0.9 Å from the guest), Al (3.6 Å from the guest). An atom of Al (2.4 Å from the guest) lies off the sites, or shares one. An atom of Al (4.5 Å from the guest) lies off the sites, or shares one.", "guest's nearest atoms' distances, Å": {"Al": [2.43, 2.53, 2.53, 2.83, 2.83], "Nb": [2.48, 2.57]}, "guest's Bader charge, e": -1.22, "guest's Bader volume, Å³": 20.6, "quanta of the guest's vibrations, meV": [14, 22, 34], "relaxation volume, Å³": 31.4, "strain energy of the fixed cell, eV": 0.25, "atoms around the guest (x y z from it, Å)": "Al -1.73 0.00 -1.70; Nb 2.03 0.00 1.42; Al -0.14 -1.95 1.61; Al -0.14 1.95 1.61; Nb -2.22 0.00 1.30; Al 1.84 -1.97 -0.86; Al 1.84 1.97 -0.86; Al -2.19 -2.19 -0.78; Al -2.19 2.19 -0.78; Al 1.73 0.00 -2.93; Al -0.14 0.00 3.48"}}]}, "at the Al vacancy": {"site": "Al has 2 kinds of site, and its lowest vacancy found is on the Wyckoff site 2b alone, and on the site 4d with the guest, so the binding energy includes that move.", "lone vacancy's formation energy, eV": {"r²SCAN": 2.44, "r²SCAN+rVV10": 2.51, "PBEsol": 2.31, "RPBE": 2.07}, "solution energy, with the making of the vacancy, eV": {"from Br₂ gas": {"static": {"r²SCAN": 3.75, "r²SCAN+rVV10": 3.55, "PBEsol": 3.03, "RPBE": 3.7}, "with zero-point energies": {"r²SCAN": 3.77, "r²SCAN+rVV10": 3.56, "PBEsol": 3.05, "RPBE": 3.71}}, "from HBr, leaving H₂": {"static": {"r²SCAN": 4.29, "r²SCAN+rVV10": 4.08, "PBEsol": 3.57, "RPBE": 4.18}, "with zero-point energies": {"r²SCAN": 4.29, "r²SCAN+rVV10": 4.07, "PBEsol": 3.56, "RPBE": 4.17}}}, "binding energy, eV": {"static": {"r²SCAN": 6.01, "r²SCAN+rVV10": 6.12, "PBEsol": 5.95, "RPBE": 5.51}, "with zero-point energies": {"r²SCAN": 6.03, "r²SCAN+rVV10": 6.13, "PBEsol": 5.97, "RPBE": 5.53}}, "agreement": "r²SCAN, r²SCAN+rVV10, PBEsol and RPBE put the static binding energy from 5.51 to 6.12 eV, a spread of 10% of r²SCAN's value.", "log₁₀ of the vacancies per host atom that would trap half of the guests": {"100 °C": {"r²SCAN": -81.5, "r²SCAN+rVV10": -83.0, "PBEsol": -80.9, "RPBE": -74.9}, "400 °C": {"r²SCAN": -45.3, "r²SCAN+rVV10": -46.1, "PBEsol": -45.0, "RPBE": -41.7}, "800 °C": {"r²SCAN": -28.5, "r²SCAN+rVV10": -29.0, "PBEsol": -28.3, "RPBE": -26.2}}, "in r²SCAN": {"form": "The guest is on a site of Al, 0.0 Å from its centre.", "guest's nearest atoms' distances, Å": {"Al": [2.82, 2.82, 2.82, 2.82, 3.01, 3.01, 3.01, 3.01], "Nb": [2.86, 2.86, 2.86, 2.86]}, "guest's Bader charge, e": -0.9, "guest's Bader volume, Å³": 20.8, "quanta of the guest's vibrations, meV": [13, 16, 16], "relaxation volume, Å³": 7.4, "strain energy of the fixed cell, eV": 0.01, "atoms around the guest (x y z from it, Å)": "Al -2.00 -2.00 0.00; Al -2.00 2.00 0.00; Al 2.00 -2.00 0.00; Al 2.00 2.00 0.00; Nb 0.00 1.90 2.14; Nb 0.00 -1.90 2.14; Nb 1.90 0.00 -2.14; Nb -1.90 0.00 -2.14; Al -1.97 0.00 2.27; Al 1.97 0.00 2.27; Al 0.00 -1.97 -2.27; Al 0.00 1.97 -2.27"}}, "at the Nb vacancy": {"lone vacancy's formation energy, eV": {"r²SCAN": 2.8, "r²SCAN+rVV10": 2.84, "PBEsol": 2.49, "RPBE": 2.37}, "solution energy, with the making of the vacancy, eV": {"from Br₂ gas": {"static": {"r²SCAN": 4.47, "r²SCAN+rVV10": 4.29, "PBEsol": 3.64, "RPBE": 4.19}, "with zero-point energies": {"r²SCAN": 4.5, "r²SCAN+rVV10": 4.31, "PBEsol": 3.67, "RPBE": 4.21}}, "from HBr, leaving H₂": {"static": {"r²SCAN": 5.02, "r²SCAN+rVV10": 4.82, "PBEsol": 4.18, "RPBE": 4.67}, "with zero-point energies": {"r²SCAN": 5.02, "r²SCAN+rVV10": 4.83, "PBEsol": 4.18, "RPBE": 4.67}}}, "binding energy, eV": {"static": {"r²SCAN": 5.64, "r²SCAN+rVV10": 5.71, "PBEsol": 5.53, "RPBE": 5.31}, "with zero-point energies": {"r²SCAN": 5.65, "r²SCAN+rVV10": 5.72, "PBEsol": 5.54, "RPBE": 5.32}}, "agreement": "r²SCAN, r²SCAN+rVV10, PBEsol and RPBE put the static binding energy from 5.31 to 5.71 eV, a spread of 7% of r²SCAN's value.", "log₁₀ of the vacancies per host atom that would trap half of the guests": {"100 °C": {"r²SCAN": -76.1, "r²SCAN+rVV10": -77.0, "PBEsol": -74.8, "RPBE": -71.8}, "400 °C": {"r²SCAN": -42.2, "r²SCAN+rVV10": -42.7, "PBEsol": -41.4, "RPBE": -39.8}, "800 °C": {"r²SCAN": -26.4, "r²SCAN+rVV10": -26.7, "PBEsol": -25.9, "RPBE": -24.9}}, "in r²SCAN": {"form": "The guest lies 0.91 Å from the nearest site, which is one of Nb. Site with no atom of its own within 0.7 Å: Nb (0.9 Å from the guest).", "guest's nearest atoms' distances, Å": {"Al": [2.52, 2.52, 2.52, 2.52, 2.89, 2.89, 2.89, 2.89]}, "guest's Bader charge, e": -1.36, "guest's Bader volume, Å³": 23.4, "quanta of the guest's vibrations, meV": [19, 19, 22], "relaxation volume, Å³": 13.6, "strain energy of the fixed cell, eV": 0.05, "atoms around the guest (x y z from it, Å)": "Al -2.14 0.00 1.33; Al 2.14 0.00 1.33; Al 0.00 -2.14 1.33; Al 0.00 2.14 1.33; Al -1.93 -1.93 -0.96; Al -1.93 1.93 -0.96; Al 1.93 -1.93 -0.96; Al 1.93 1.93 -0.96; Al 0.00 0.00 3.39"}}}, "run_times": ["a perfect crystal, relaxed in r²SCAN in VASP, 4 runs (1 to 4 atoms): 50 to 892 s each on 32 vCPUs (AMD EPYC).", "a perfect crystal, relaxed in PBEsol in VASP, 3 runs (1 to 4 atoms): 27 to 309 s each on 32 vCPUs (AMD EPYC).", "a perfect crystal, relaxed in RPBE in VASP, 3 runs (1 to 4 atoms): 27 to 471 s each on 32 vCPUs (AMD EPYC, Intel Xeon).", "a perfect crystal, relaxed in r²SCAN+rVV10 in VASP, 3 runs (1 to 4 atoms): 52 to 593 s each on 32 vCPUs (AMD EPYC).", "a reference gas, relaxed in r²SCAN in VASP, with its vibrations, 3 runs (2 atoms): 171 to 225 s each on 16 vCPUs (AMD EPYC).", "a reference gas, relaxed in PBEsol in VASP, with its vibrations, 3 runs (2 atoms): 78 to 195 s each on 16 vCPUs (AMD EPYC).", "a reference gas, relaxed in RPBE in VASP, with its vibrations, 3 runs (2 atoms): 80 to 177 s each on 16 vCPUs (AMD EPYC).", "a reference gas, relaxed in r²SCAN+rVV10 in VASP, with its vibrations, 3 runs (2 atoms): 389 to 766 s each on 16 vCPUs (AMD EPYC).", "single points in r²SCAN and r²SCAN+rVV10 in VASP, with Bader charges by critic2, and r²SCAN's levels on the fine mesh, 11 runs (107 to 109 atoms): 1,783 to 5,319 s each on 32 vCPUs (AMD EPYC, Intel Xeon).", "a PBEsol single point in VASP, on the coarse mesh, 11 runs (107 to 109 atoms): 289 to 613 s each on 16 vCPUs (AMD EPYC, Intel Xeon).", "a RPBE single point in VASP, on the coarse mesh, 11 runs (107 to 109 atoms): 420 to 801 s each on 16 vCPUs (AMD EPYC, Intel Xeon).", "a search for forms and paths with the learned potential PET-OMat-S 1.0, which only proposes structures (109 atoms): 750 s on 8 vCPUs (AMD EPYC).", "a search for forms and paths with the learned potential PET-MAD-S 1.6, which only proposes structures (109 atoms): 2,139 s on 8 vCPUs (AMD EPYC).", "the choice of the next runs, with any further paths from the learned potential PET-OMat-S 1.0, 9 runs: 1 to 187 s each on 4 vCPUs (AMD EPYC, Intel Xeon).", "a r²SCAN single point in VASP, to screen a proposed structure, 54 runs (107 to 109 atoms): 378 to 2,286 s each on 16 vCPUs (AMD EPYC, Intel Xeon).", "a r²SCAN relaxation in VASP, with the guest's force constants, 8 runs (108 to 109 atoms): 1,624 to 3,812 s each on 32 vCPUs (AMD EPYC, Intel Xeon).", "a r²SCAN search for a saddle in VASP, with the guest's force constants and a descent to its ends, 8 runs (109 atoms): 1,935 to 8,680 s each on 32 vCPUs (AMD EPYC, Intel Xeon).", "a r²SCAN search for a saddle in VASP, from an elastic band, with the guest's force constants and a descent to its ends, 4 runs (109 atoms): 7,463 to 23,797 s each on 32 vCPUs (AMD EPYC).", "PBEsol single points in VASP, with and without spin, 4 runs (108 to 109 atoms): 1,055 to 1,543 s each on 16 vCPUs (AMD EPYC).", "a search for single sites' forms with the learned potential PET-MAD-S 1.6, which only proposes structures, 2 runs (107 atoms): 282 to 383 s each on 4 vCPUs (Intel Xeon).", "a search for single sites' forms with the learned potential PET-OMat-S 1.0, which only proposes structures, 2 runs (107 atoms): 157 to 212 s each on 4 vCPUs (Intel Xeon).", "a r²SCAN relaxation in VASP, 2 runs (107 atoms): 784 to 1,530 s each on 32 vCPUs (AMD EPYC, Intel Xeon).", "a search for the guest's forms at a vacancy with the learned potential PET-OMat-S 1.0, which only proposes structures, 4 runs (108 atoms): 109 to 200 s each on 8 vCPUs (AMD EPYC).", "a search for the guest's forms at a vacancy with the learned potential PET-MAD-S 1.6, which only proposes structures, 2 runs (108 atoms): 223 to 282 s each on 8 vCPUs (AMD EPYC)."]}